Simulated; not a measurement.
{"material": "P4₂/mnm IrO₂(100) on Amm2 KNbO₃(010)", "family": "metals on semiconductors and insulators", "design": {"substrate": "KNbO3", "film": "IrO2", "fit": 1}, "method": "One abrupt interface between two stoichiometric slabs in vacuum, at 0 K, with the film strained to the substrate. Indices are on the axes of each space group's standard setting. Each crystal was relaxed beforehand in r²SCAN+rVV10 in VASP. The learned potential PET-MAD ranked its faces and endings, and with D3 chose the arrangement, and but for magnetic metals and some other magnets set the film's thinning and inner displacements and each slab's far face, which DFT holds as they are. r²SCAN+rVV10 in our DFT code (PAW, 480 eV, dipole correction) relaxed up to 6 Å on each side of the interface, and the same atoms of each slab alone, for up to three pairs of endings. The values are those of the pair with the highest work of separation less the cost of its two cuts, which is the potential's less what the bare slabs gain in DFT. Band edges are those of the unstrained bulk crystals in HSE06, plus any spin–orbit shift from r²SCAN in VASP, lined up by the atoms' potentials in each slab's middle, and followed to the interface along any field there.", "check_against_measurements": {"summary": "The barriers were compared with published measurements on 249 pairs, whatever face was measured and with a pair's two barriers related by its measured gap, and were 0.45 eV off for electrons and 0.53 for holes (root mean square), with the largest misses on wide gaps. Their differences between two substrates under one metal beat predicting none, though for electrons only narrowly without the gaps of over 5 eV, but those between two metals on one substrate didn't: they were 0.44 eV off against 0.38, though 70% of those measured at 0.2 eV or more had the right sign. The works were compared with those of 62 pairs, mostly from liquid drops on ceramics or glass and then raised by 28% (the median by which the solid metals' calculated surface energies exceed their liquids' measured surface tensions), and were 0.76 J/m² too high on average, most of all on nitrides, SiC and diamond, and their differences were worse than predicting none (1.04 against 0.54 J/m²). The dipole is unchecked. Where two metals' barriers were calculated to differ by 0.65 eV or more, the measured difference was typically a third of that, so a ranking of metals is the calculation's, and may not hold in real contacts. The 25 electron barriers that were calculated at 0.6 eV or less, with 1.5 eV or more for holes, were 0.5 eV too low on average. About a fifth of the library was added after this comparison: most of its magnets, ordered alloys and semimetals, every crystal of over 24 atoms, and those with Pr, Nd or a noble gas. Eleven electron barriers with those metals, seven of them Cr's, were then 0.77 eV off, or 0.43 without Cr on BN, which was 2.2 eV too low. Three more were stopped unfinished.", "properties": {"electron barrier": {"bar": "missed, with an error in a change of substrate of 0.63 eV, against a bar of 0.40 and 1.31 for predicting no change", "least_change_taken_as_resolved": "0.65 eV"}, "hole barrier": {"bar": "missed, with an error in a change of substrate of 0.80 eV, against a bar of 0.40 and 1.71 for predicting no change", "least_change_taken_as_resolved": "0.8 eV"}}, "failed": {"a barrier's change between two metals on one substrate": "an error of 0.44 eV, against a bar of 0.40 and 0.38 for predicting no change", "work of separation": "an error in a change of 1.04 J/m², against a bar of 0.45 and 0.54 for predicting no change"}}, "known_limit": "Against measurements of liquid metals on crystals with a gap, this method's works of separation did worse than predicting no change. They are those of ideal, clean faces, and can be many times the measured ones, above all on diamond, SiC and nitrides.", "warnings": ["Nothing tests how far the two crystals would react in time, or whether this interface could be grown. Other faces, endings or oxygen contents can give very different values."], "caution": "Some of these results are doubtful; see the notes after them.", "substrate": {"formula": "KNbO3", "space_group": "Amm2", "lattice_lengths_A": [3.965, 5.683, 5.701], "face": "(010)", "cells_in_the_ending": 1, "outer_planes_before_relaxing": "O, KNbO at 1.4 Å, O₂ at 2.8 Å (the cut goes through a plane of O₂, and leaves it partly filled, with O)", "on_the_relaxed_bare_face": "each element's outermost atom lies at a depth of 0.0 Å for O, 0.9 Å for K and 1.4 Å for Nb", "hse06_gap_eV": 3.29, "r2scan_rvv10_gap_without_spin_orbit_coupling_eV": 2.38, "spin_orbit_coupling_included": true, "bare_ionisation_energy_eV": 7.58, "bare_electron_affinity_eV": 4.28}, "film": {"formula": "IrO2", "space_group": "P4_2/mnm", "lattice_lengths_A": [4.47, 4.47, 3.159], "face": "(100)", "cells_in_the_ending": 1, "outer_planes_before_relaxing": "O, Ir at 0.9 Å, O at 1.7 Å, O at 2.2 Å", "on_the_relaxed_bare_face": "each element's outermost atom lies at a depth of 0.0 Å for O and 0.9 Å for Ir", "note": "The lattice lengths are the unstrained crystal's, and the bare levels the strained film's.", "bare_work_function_eV": 6.33}, "fit": "3 cells of IrO₂(100) on 2 of KNbO₃(010), with [01-1] along [001], in 45.2 Å² and 124 atoms; the film is strained by +4.2% and +2.5% in the plane and −4.8% along its normal", "values": {"electron_barrier_eV": 0.56, "hole_barrier_eV": 2.73, "work_of_separation_J_per_m2": 1.83, "shortest_distance_across_A": 1.96, "interface_dipole_eV": 1.48}, "standard_errors": {}, "definitions": {"electron_barrier_eV": "The substrate's conduction edge less the Fermi level.", "hole_barrier_eV": "The Fermi level less the substrate's valence edge.", "work_of_separation_J_per_m2": "The energy to part the interface into two relaxed slabs, with the film still strained.", "shortest_distance_across_A": "The shortest distance between an atom of the substrate and one of the film.", "interface_dipole_eV": "How far joining raises the film's levels against the substrate's, from where a common vacuum level puts them."}, "search": ["the learned potential PET-MAD, with D3's dispersion, relaxed 32 placings, and has a work of separation of 1.56 J/m² for this one", "KNbO₃ ends, before relaxing and in one cell of its face, in O, KNbO at 1.4 Å, O₂ at 2.8 Å (the cut goes through a plane of O₂, and leaves it partly filled, with O)", "IrO₂ ends, before relaxing and in one cell of its face, in O, Ir at 0.9 Å, O at 1.7 Å, O at 2.2 Å"], "other_endings": [], "bonding": "shortest distance across 1.96 Å (Ir–O, the film's atom first); contacts within 1.17 times their covalent radii and 0.7 Å of both atoms' shortest: Ir–O 4.4 per nm² at 1.96–1.98 Å, O–Nb 2.2 per nm² at 2.05 Å, O–K 4.4 per nm² at 2.48–2.56 Å, Ir–K 2.2 per nm² at 3.24 Å", "structure": {"cell_A": [[0.0, 5.701, 0.0], [-7.931, 0.0, 0.0], [0.0, 0.0, 46.08]], "symbols": "O K Nb O O O K Nb O O O K Nb O O O K Nb O O O K Nb O O O K Nb O O O K Nb O O O K Nb O O O K Nb O O O K Nb O O O K Nb O O O K Nb O O O K Nb O O O K Nb O O O Ir O O Ir O O Ir O O Ir O O Ir O O Ir O O Ir O O Ir O O Ir O O Ir O O Ir O O Ir O O Ir O O Ir O O Ir O O Ir O O Ir O O Ir O", "substrate_atoms": 70, "positions_from_the_learned_potential_A": [[-1.98, 1.57, 6.61], [-3.96, 0.03, 7.57], [-1.98, 2.7, 7.96], [-3.97, 3.1, 7.86], [-1.98, 1.57, 9.4], [-1.98, 4.51, 9.19], [-3.96, 2.86, 10.76], [-1.97, 5.6, 10.71], [-3.97, 0.09, 10.73], [-1.98, 4.35, 12.12], [-1.98, 1.5, 12.15], [-3.97, 5.68, 13.56], [-1.98, 2.76, 13.56], [-3.97, 2.94, 13.56], [-1.98, 1.5, 14.97], [-1.98, 4.35, 14.99], [-3.97, 2.83, 16.4], [-1.98, 5.61, 16.4], [-3.97, 0.09, 16.4], [-1.98, 4.35, 17.81], [-1.98, 1.5, 17.83], [-3.97, 5.68, 19.24], [-1.98, 2.76, 19.24], [-3.97, 2.94, 19.24], [-1.98, 1.51, 20.63], [-1.98, 4.36, 20.69], [-3.93, 2.85, 22.08], [-1.93, 5.61, 22.13], [-4.0, 0.11, 22.05], [-2.07, 4.4, 23.52], [-2.04, 1.52, 23.44], [-3.93, 0.02, 24.85], [-1.87, 2.68, 24.95], [-3.94, 3.05, 25.07], [-1.84, 0.99, 25.98], [-5.95, 1.57, 6.61], [-7.93, 0.03, 7.57], [-5.95, 2.7, 7.96], [-0.0, 3.1, 7.86], [-5.95, 1.57, 9.4], [-5.95, 4.51, 9.19], [-7.93, 2.86, 10.76], [-5.93, 5.6, 10.71], [-0.0, 0.09, 10.73], [-5.95, 4.35, 12.12], [-5.95, 1.5, 12.15], [0.0, 5.68, 13.56], [-5.95, 2.76, 13.56], [0.0, 2.94, 13.56], [-5.95, 1.5, 14.97], [-5.95, 4.35, 14.99], [0.0, 2.83, 16.4], [-5.95, 5.61, 16.4], [0.0, 0.09, 16.4], [-5.95, 4.35, 17.81], [-5.95, 1.5, 17.83], [0.0, 5.68, 19.24], [-5.95, 2.76, 19.24], [0.0, 2.94, 19.24], [-5.96, 1.52, 20.68], [-5.96, 4.35, 20.71], [-0.0, 2.84, 22.05], [-5.9, 5.63, 22.06], [-7.92, 0.1, 22.12], [-5.91, 4.4, 23.56], [-5.88, 1.49, 23.67], [-7.8, 0.04, 24.93], [-5.88, 2.88, 24.89], [-0.08, 3.08, 24.62], [-6.56, 2.23, 26.48], [-6.6, 1.99, 39.47], [-7.61, 0.6, 38.5], [-5.76, 0.81, 37.68], [-0.51, 1.83, 37.3], [-7.58, 3.42, 36.39], [-6.73, 5.04, 35.53], [-6.74, 2.2, 35.11], [-7.57, 0.57, 34.25], [-5.76, 0.82, 33.42], [-0.47, 1.77, 32.95], [-7.57, 3.42, 32.11], [-6.75, 5.07, 31.26], [-6.76, 2.21, 30.81], [-7.6, 0.57, 29.94], [-5.8, 0.85, 29.14], [-0.48, 1.77, 28.59], [-7.5, 3.39, 27.79], [-6.42, 4.79, 26.79], [-1.31, 0.09, 39.47], [-2.32, 4.4, 38.5], [-0.48, 4.61, 37.68], [-3.16, 5.63, 37.3], [-2.29, 1.52, 36.39], [-1.45, 3.14, 35.53], [-1.45, 0.3, 35.11], [-2.29, 4.37, 34.25], [-0.47, 4.62, 33.42], [-3.11, 5.57, 32.95], [-2.28, 1.52, 32.11], [-1.45, 3.17, 31.28], [-1.46, 0.32, 30.79], [-2.26, 4.37, 29.96], [-0.46, 4.63, 29.06], [-3.07, 5.57, 28.65], [-2.35, 1.58, 27.77], [-1.48, 3.24, 26.91], [-3.96, 3.9, 39.47], [-4.96, 2.5, 38.5], [-3.12, 2.71, 37.68], [-5.8, 3.73, 37.3], [-4.93, 5.32, 36.39], [-4.09, 1.24, 35.53], [-4.09, 4.1, 35.11], [-4.93, 2.47, 34.25], [-3.11, 2.72, 33.42], [-5.76, 3.67, 32.95], [-4.93, 5.32, 32.12], [-4.1, 1.26, 31.29], [-4.08, 4.12, 30.82], [-4.92, 2.47, 30.0], [-3.09, 2.69, 29.2], [-5.74, 3.64, 28.7], [-4.93, 5.33, 27.96], [-4.16, 1.22, 27.1]], "relaxed_positions_A": [[-1.98, 1.57, 6.61], [-3.96, 0.03, 7.57], [-1.98, 2.7, 7.96], [-3.97, 3.1, 7.86], [-1.98, 1.57, 9.4], [-1.98, 4.51, 9.19], [-3.96, 2.86, 10.76], [-1.97, 5.6, 10.71], [-3.97, 0.09, 10.73], [-1.98, 4.35, 12.12], [-1.98, 1.5, 12.15], [-3.97, 5.68, 13.56], [-1.98, 2.76, 13.56], [-3.97, 2.94, 13.56], [-1.98, 1.5, 14.97], [-1.98, 4.35, 14.99], [-3.97, 2.83, 16.4], [-1.98, 5.61, 16.4], [-3.97, 0.09, 16.4], [-1.98, 4.35, 17.81], [-1.98, 1.5, 17.83], [-3.97, 5.68, 19.24], [-1.98, 2.76, 19.24], [-3.97, 2.94, 19.24], [-1.98, 1.49, 20.62], [-1.98, 4.35, 20.69], [-3.92, 2.84, 22.08], [-1.94, 5.61, 22.12], [-4.0, 0.09, 22.04], [-2.06, 4.38, 23.52], [-2.04, 1.5, 23.43], [-3.94, 0.01, 24.84], [-1.87, 2.69, 24.94], [-3.96, 3.05, 25.06], [-1.84, 0.99, 25.96], [-5.95, 1.57, 6.61], [-7.93, 0.03, 7.57], [-5.95, 2.7, 7.96], [-0.0, 3.1, 7.86], [-5.95, 1.57, 9.4], [-5.95, 4.51, 9.19], [-7.93, 2.86, 10.76], [-5.93, 5.6, 10.71], [-0.0, 0.09, 10.73], [-5.95, 4.35, 12.12], [-5.95, 1.5, 12.15], [0.0, 5.68, 13.56], [-5.95, 2.76, 13.56], [0.0, 2.94, 13.56], [-5.95, 1.5, 14.97], [-5.95, 4.35, 14.99], [0.0, 2.83, 16.4], [-5.95, 5.61, 16.4], [0.0, 0.09, 16.4], [-5.95, 4.35, 17.81], [-5.95, 1.5, 17.83], [0.0, 5.68, 19.24], [-5.95, 2.76, 19.24], [0.0, 2.94, 19.24], [-5.96, 1.51, 20.68], [-5.96, 4.34, 20.69], [-0.01, 2.83, 22.04], [-5.91, 5.62, 22.06], [-7.92, 0.08, 22.11], [-5.91, 4.39, 23.54], [-5.88, 1.48, 23.64], [-7.82, 0.03, 24.91], [-5.88, 2.86, 24.87], [-0.08, 3.06, 24.61], [-6.55, 2.18, 26.46], [-6.6, 1.99, 39.41], [-7.6, 0.59, 38.44], [-5.76, 0.8, 37.61], [-0.51, 1.82, 37.24], [-7.57, 3.41, 36.33], [-6.73, 5.04, 35.46], [-6.73, 2.2, 35.04], [-7.57, 0.56, 34.18], [-5.75, 0.81, 33.36], [-0.46, 1.77, 32.88], [-7.57, 3.41, 32.05], [-6.74, 5.05, 31.2], [-6.75, 2.2, 30.75], [-7.59, 0.56, 29.89], [-5.77, 0.85, 29.08], [-0.49, 1.76, 28.56], [-7.49, 3.36, 27.74], [-6.42, 4.78, 26.73], [-1.31, 0.09, 39.41], [-2.31, 4.39, 38.44], [-0.47, 4.6, 37.61], [-3.15, 5.62, 37.24], [-2.28, 1.51, 36.33], [-1.44, 3.14, 35.46], [-1.44, 0.3, 35.04], [-2.28, 4.36, 34.18], [-0.46, 4.62, 33.36], [-3.11, 5.57, 32.88], [-2.28, 1.51, 32.05], [-1.44, 3.15, 31.21], [-1.44, 0.3, 30.74], [-2.26, 4.36, 29.91], [-0.46, 4.63, 29.01], [-3.08, 5.56, 28.62], [-2.34, 1.54, 27.77], [-1.51, 3.24, 26.88], [-3.95, 3.89, 39.41], [-4.96, 2.49, 38.44], [-3.11, 2.7, 37.61], [-5.8, 3.72, 37.24], [-4.93, 5.31, 36.33], [-4.08, 1.24, 35.46], [-4.09, 4.1, 35.04], [-4.92, 2.46, 34.18], [-3.11, 2.72, 33.36], [-5.75, 3.67, 32.88], [-4.93, 5.31, 32.06], [-4.09, 1.25, 31.23], [-4.09, 4.11, 30.76], [-4.92, 2.47, 29.95], [-3.1, 2.69, 29.17], [-5.72, 3.63, 28.63], [-4.92, 5.32, 27.9], [-4.15, 1.22, 27.08]], "largest_force_eV_per_A": 0.075}, "notes_on_the_results": {"warnings": ["KNbO₃'s bare levels, and so the dipole, are those of its partly filled plane, and may be far from a real surface's. So may the line-up, where the crystals hardly bond."]}, "run_times": ["structure search with the learned potential PET-MAD and D3 (124 atoms): 222 s on 16 vCPUs (AMD EPYC).", "r²SCAN+rVV10 potentials and edges of a bulk crystal in our DFT code (5 atoms): 8 s on 16 vCPUs (Intel Xeon).", "HSE06 band edges of a bulk crystal in our DFT code (5 atoms): 6 s on 16 vCPUs (AMD EPYC).", "r²SCAN+rVV10 relaxation of a slab in our DFT code, 3 runs (54 to 124 atoms): 59 to 353 s each on 16 vCPUs (Intel Xeon).", "r²SCAN+rVV10 single point of a slab in our DFT code, 3 runs (54 to 124 atoms): 46 to 499 s each on 16 vCPUs (Intel Xeon)."]}